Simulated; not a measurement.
{"series": "Wet etching by F⁻, with 3 further water molecules: MF₂(H₂O)–NHM(OH)₂(H₂O)", "what_changes": "the element M", "about": "These values are gathered from the members' own records, and the series may have further members that aren't given here. A pair of members is compared in the methods that have both. The methods disagree on it if two put it in opposite orders, each by more than any stated margin, and it's otherwise too close to tell if one is within that margin. Signs are counted likewise. A percentage is null where the mean size is within the margin. Agreement between methods doesn't show that they're right.", "quantities": [{"quantity": "the free-energy barrier at 25 °C, in kJ/mol, as the largest rise from the separate reactants, their complex or an intermediate", "methods_and_checks": ["Each cluster is a free molecule, whose name gives the bond that breaks after a dash, or as atoms 1 and 2 of its SMILES, and one step's rate isn't a film's etch rate. The functionals' values are def2-TZVPD single points by PySCF 2.15.1, in SMD water unless another continuum is named, on B3LYP-D4's structures, which a learned potential proposed, and with B3LYP-D4's vibrations. Any CCSD(T) is Psi4 1.11's DLPNO, with MP2's correction to the basis limit and ωB97M-V's solvation. The separate reactants are the cluster alone, and the etchant with its waters, each at 1 mol/L but for water, which is pure. Every method's barrier is along the path whose top is the lowest found by ωB97M-V, though it may start from a minimum beside that path, and every method's highest free energy is on that same path, which needn't be the lowest by the other methods. These calculations missed their check against measurements. ωB97M-V's barriers are 13 kJ/mol (17%) off on average for molecules in water, and order 49 of 53 clearly different pairs rightly, but its differences are about as far off as the measured ones are large. Against films' etch rates it's 27 kJ/mol (30%) off for Si, Ge and their compounds, and 44 (54%) too low for metals' oxides. It orders only 24 of 35 clear pairs of films rightly, and wrongly makes nitride faster than silica in dilute HF, and Ge slower than Si in H₂O₂.", "A metal starts with at most four neighbours here, fewer than it has in many solids, and so may react far more easily than its film. Its levels include its uptake of water, which is taken to be fast, so they aren't like for like with a nonmetal's. It can take up only the case's own few waters, which it shares with any second metal, so it may still have too few."], "members": [{"member": "AlF₂(H₂O)–NHAl(OH)₂(H₂O)", "note": "Binding first. The cluster's form has NH₂(Al)(Al) and OH(Al) in place of the named form's NH(Al)(Al) and OH₂(Al), since none was found that is clearly lower by ωB97M-V.", "ωB97M-V": 49.7, "PBE0-D3(BJ)": 40.9, "r²SCAN-D4": 47.8, "LC-ωPBE-D3(BJ)": 51.5, "ωB97M-V in C-PCM": 47.6}, {"member": "GaF₂(H₂O)–NHGa(OH)₂(H₂O)", "note": "Binding first. The cluster's form has NH₂(Ga)(Ga) and OH(Ga) in place of the named form's NH(Ga)(Ga) and OH₂(Ga), since none was found that is clearly lower by ωB97M-V.", "ωB97M-V": 60.6, "PBE0-D3(BJ)": 49.0, "r²SCAN-D4": 59.2, "LC-ωPBE-D3(BJ)": 59.5, "ωB97M-V in C-PCM": 59.3}, {"member": "InF₂(H₂O)–NHIn(OH)₂(H₂O)", "note": "Binding first. The cluster's form has NH₂(In)(In) and OH(In) in place of the named form's NH(In)(In) and OH₂(In), since none was found that is clearly lower by ωB97M-V.", "ωB97M-V": 76.7, "PBE0-D3(BJ)": 74.2, "r²SCAN-D4": 74.3, "LC-ωPBE-D3(BJ)": 79.6, "ωB97M-V in C-PCM": 78.8}, {"member": "ScF₂(H₂O)–NHSc(OH)₂(H₂O)", "note": "Binding first. The cluster's form has NH₂(Sc)(Sc) and OH(Sc) in place of the named form's NH(Sc)(Sc) and OH₂(Sc), since none was found that is clearly lower by ωB97M-V.", "ωB97M-V": 47.2, "PBE0-D3(BJ)": 52.0, "r²SCAN-D4": 45.8, "LC-ωPBE-D3(BJ)": 50.3, "ωB97M-V in C-PCM": 51.8}], "agreement": {"margin": 4.0, "all methods": {"on_each_member's_sign": {"agree": 4, "disagree": 0}, "on_each_pair's_order": {"agree": 4, "disagree": 0, "too_close_to_tell": 2}}, "PBE0-D3(BJ) against ωB97M-V": {"on_each_member's_sign": {"agree": 4, "disagree": 0}, "on_each_pair's_order": {"agree": 4, "disagree": 0, "too_close_to_tell": 2}, "mean_difference": -4.53, "mean_absolute_difference_as_percent_of_the_mean_size": 11.8, "mean_absolute_difference_in_changes_between_members_as_percent_of_their_mean_size": 55.8}, "r²SCAN-D4 against ωB97M-V": {"on_each_member's_sign": {"agree": 4, "disagree": 0}, "on_each_pair's_order": {"agree": 5, "disagree": 0, "too_close_to_tell": 1}, "mean_difference": -1.78, "mean_absolute_difference_as_percent_of_the_mean_size": 3.0, "mean_absolute_difference_in_changes_between_members_as_percent_of_their_mean_size": 3.5}, "LC-ωPBE-D3(BJ) against ωB97M-V": {"on_each_member's_sign": {"agree": 4, "disagree": 0}, "on_each_pair's_order": {"agree": 5, "disagree": 0, "too_close_to_tell": 1}, "mean_difference": 1.67, "mean_absolute_difference_as_percent_of_the_mean_size": 3.8, "mean_absolute_difference_in_changes_between_members_as_percent_of_their_mean_size": 13.8}, "ωB97M-V in C-PCM against ωB97M-V": {"on_each_member's_sign": {"agree": 4, "disagree": 0}, "on_each_pair's_order": {"agree": 5, "disagree": 0, "too_close_to_tell": 1}, "mean_difference": 0.825, "mean_absolute_difference_as_percent_of_the_mean_size": 4.3, "mean_absolute_difference_in_changes_between_members_as_percent_of_their_mean_size": 23.6}}}, {"quantity": "the path's highest free energy above the separate reactants at 25 °C, in kJ/mol", "methods_and_checks": ["Each cluster is a free molecule, whose name gives the bond that breaks after a dash, or as atoms 1 and 2 of its SMILES, and one step's rate isn't a film's etch rate. The functionals' values are def2-TZVPD single points by PySCF 2.15.1, in SMD water unless another continuum is named, on B3LYP-D4's structures, which a learned potential proposed, and with B3LYP-D4's vibrations. Any CCSD(T) is Psi4 1.11's DLPNO, with MP2's correction to the basis limit and ωB97M-V's solvation. The separate reactants are the cluster alone, and the etchant with its waters, each at 1 mol/L but for water, which is pure. Every method's barrier is along the path whose top is the lowest found by ωB97M-V, though it may start from a minimum beside that path, and every method's highest free energy is on that same path, which needn't be the lowest by the other methods. These calculations missed their check against measurements. ωB97M-V's barriers are 13 kJ/mol (17%) off on average for molecules in water, and order 49 of 53 clearly different pairs rightly, but its differences are about as far off as the measured ones are large. Against films' etch rates it's 27 kJ/mol (30%) off for Si, Ge and their compounds, and 44 (54%) too low for metals' oxides. It orders only 24 of 35 clear pairs of films rightly, and wrongly makes nitride faster than silica in dilute HF, and Ge slower than Si in H₂O₂.", "A metal starts with at most four neighbours here, fewer than it has in many solids, and so may react far more easily than its film. Its levels include its uptake of water, which is taken to be fast, so they aren't like for like with a nonmetal's. It can take up only the case's own few waters, which it shares with any second metal, so it may still have too few."], "members": [{"member": "AlF₂(H₂O)–NHAl(OH)₂(H₂O)", "ωB97M-V": 16.0, "PBE0-D3(BJ)": 14.8, "r²SCAN-D4": 3.7, "LC-ωPBE-D3(BJ)": 24.1, "ωB97M-V in C-PCM": 2.4}, {"member": "GaF₂(H₂O)–NHGa(OH)₂(H₂O)", "ωB97M-V": 40.2, "PBE0-D3(BJ)": 43.8, "r²SCAN-D4": 31.3, "LC-ωPBE-D3(BJ)": 56.2, "ωB97M-V in C-PCM": 22.9}, {"member": "InF₂(H₂O)–NHIn(OH)₂(H₂O)", "ωB97M-V": 25.4, "PBE0-D3(BJ)": 39.8, "r²SCAN-D4": 9.4, "LC-ωPBE-D3(BJ)": 42.7, "ωB97M-V in C-PCM": -13.3}, {"member": "ScF₂(H₂O)–NHSc(OH)₂(H₂O)", "ωB97M-V": -35.4, "PBE0-D3(BJ)": -11.2, "r²SCAN-D4": -37.9, "LC-ωPBE-D3(BJ)": -16.7, "ωB97M-V in C-PCM": -70.2}], "agreement": {"margin": 4.0, "all methods": {"on_each_member's_sign": {"agree": 2, "disagree": 1, "too_close_to_tell": 1}, "on_each_pair's_order": {"agree": 4, "disagree": 1, "too_close_to_tell": 1}}, "PBE0-D3(BJ) against ωB97M-V": {"on_each_member's_sign": {"agree": 4, "disagree": 0}, "on_each_pair's_order": {"agree": 5, "disagree": 0, "too_close_to_tell": 1}, "mean_difference": 10.2, "mean_absolute_difference_as_percent_of_the_mean_size": 37.1, "mean_absolute_difference_in_changes_between_members_as_percent_of_their_mean_size": 36.8}, "r²SCAN-D4 against ωB97M-V": {"on_each_member's_sign": {"agree": 3, "disagree": 0, "too_close_to_tell": 1}, "on_each_pair's_order": {"agree": 6, "disagree": 0}, "mean_difference": -9.93, "mean_absolute_difference_as_percent_of_the_mean_size": 33.9, "mean_absolute_difference_in_changes_between_members_as_percent_of_their_mean_size": 18.6}, "LC-ωPBE-D3(BJ) against ωB97M-V": {"on_each_member's_sign": {"agree": 4, "disagree": 0}, "on_each_pair's_order": {"agree": 6, "disagree": 0}, "mean_difference": 15.0, "mean_absolute_difference_as_percent_of_the_mean_size": 51.4, "mean_absolute_difference_in_changes_between_members_as_percent_of_their_mean_size": 14.0}, "ωB97M-V in C-PCM against ωB97M-V": {"on_each_member's_sign": {"agree": 2, "disagree": 1, "too_close_to_tell": 1}, "on_each_pair's_order": {"agree": 5, "disagree": 1}, "mean_difference": -26.1, "mean_absolute_difference_as_percent_of_the_mean_size": 89.2, "mean_absolute_difference_in_changes_between_members_as_percent_of_their_mean_size": 39.3}}}]}